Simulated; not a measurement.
{"formula": "Hf2Mo3B4", "space_group": "Pnma", "property": "Bader charges", "method": {"name": "r²SCAN, with Bader's analysis of the density", "program": "our DFT code", "known_error": "In our tests on over 100 crystals, our DFT code's and VASP's mean charges of an element differed by 0.01 e in the median, and by about 0.3 e at most, in perchlorates, where our DFT code's match a calculation with all the electrons."}, "notes": ["Sites are numbered by element in the order of the structure's list, and are given only where an element's atoms differ by 0.05 e or more.", "A Bader charge is not an oxidation state: in a salt it's usually smaller, and in an alloy it also counts how the atoms share the space.", "Our own script averages the atoms' charges, and gives any maximum of the density on a bond between two like atoms of a non-metal or metalloid to those atoms.", "Electrons between the atoms, as in an electride, count as an atom's unless the density has a maximum there.", "The values leave out spin–orbit coupling."], "values": {"mean_charges_e": {"Hf": 1.64, "Mo": 0.52, "B": -1.21}, "charges_of_unlike_sites_e": {"Mo1": 0.39, "Mo2": 0.58, "B1": -1.26, "B2": -1.11, "B3": -1.23}, "mean_basin_volumes_Å3": {"Hf": 12.3, "Mo": 13.7, "B": 10.6}}, "structure": {"cell": {"a": 5.964, "b": 11.738, "c": 6.182}, "sites": [["Hf", "8d", 0.0277, 0.1, 0.1737], ["Mo", "4c", 0.354, 0.25, 0.9972], ["Mo", "8d", 0.1748, 0.1221, 0.6816], ["B", "4c", 0.2389, 0.25, 0.3929], ["B", "4c", 0.462, 0.25, 0.6099], ["B", "8d", 0.1375, 0.538, 0.4745]], "relaxed_in": "r²SCAN", "starting_structure": "a guess, made by putting other elements into another crystal's structure, and relaxing or resizing it with learned potentials"}, "ground_state": {"method": "r²SCAN", "program": "our DFT code", "energy_above_hull_meV_per_atom": 0, "magnetic_order": "none"}, "run_times": {"this_property": ["Our DFT code, r²SCAN single point with Bader charges (36 atoms, 216 k-points): 82 s on 16 vCPUs (Intel Xeon)."]}}